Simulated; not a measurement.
{"reaction": "Hf(N(CH3)2)4 + AlH3 → HfH(N(CH3)2)3 + AlH2(N(CH3)2)", "what": "Exchange of ligands in the gas: N(CH3)2 on Hf changes places with H on the Al of AlH3.", "about": "One reaction of two uncharged molecules in the gas. The first is a precursor for atomic layer or chemical vapour deposition, a fragment of one or the product of its earlier exchanges, and the other a co-reactant, etchant, by-product or radical that it may meet. Such reactions run where doses overlap, and are only analogues of those on a surface. The reaction was listed by rule, so the same pair may react faster in another way, and its molecules may never have been made. Each is taken as a monomer, though some, such as BH3 and many of Al's, dimerise. Formulas show which atoms are joined, and no multiple bonds.", "method": {"program": "PySCF 2.15.1, in Gaussian basis sets with density fitting. Elements beyond Kr have scalar-relativistic core potentials, and lighter ones no relativity.", "search": "The learned potential OrbMol-v2 searched each molecule's shapes, conformers and spins. It sought the path from random guesses with the bonds half made, and by drawing the free molecules together, and followed each saddle down on both sides. Isomers of one complex are taken to interconvert freely.", "structures": "The lowest few forms of each molecule and the lowest path's saddles were relaxed in ωB97X-D3(BJ), in def2-TZVP with def2-SVP on C and H. So were that path's intermediates, and the reactants' complex and the deepest one where the potential binds them by over 34 kJ/mol, in one whole spin. That functional also gave the harmonic vibrations (by finite differences), the dipoles, the Mayer bond orders and the Hirshfeld charges, whose free atoms are spherical, spin-restricted Hartree–Fock ones.", "energies": "Single points on those structures in def2-TZVPD, with no counterpoise correction. ωB97M-V is the main method, and each molecule has the spin that is lowest in it. Open shells are unrestricted, and so is a singlet saddle, pair's complex or molecule with a partly filled d shell, where ωB97X-D3(BJ) finds that lower. Those states were tested for stability only in that functional, from which the others start. The d⁰ molecules of Cr, Ru and Os were tested too, unless a doubt says otherwise, but are taken as open shells only where all four functionals prefer that by 8 kJ/mol or more, since exact exchange favours it. Other singlet molecules are restricted and untested. r²SCAN has no exact exchange, and usually puts barriers too low. Spin–orbit coupling is left out, but for the levels of free O, OH and halogen atoms, which are from separate first-order PBE0 runs in our DFT code.", "thermal_terms": "Ideal gases at 1 bar, of rigid rotors with unscaled harmonic vibrations, each in one conformer. The entropy of modes under about 100 cm⁻¹ is damped by Grimme's formula. All the methods share these terms.", "rates": "Transition-state theory from the free reactants over each saddle, with Eckart's tunnelling. That is in series with their meeting, as hard spheres 5 Å across, and with the products' parting, by detailed balance with such a meeting (or for a single product, with its falling apart at kT/h). They're forward rates, in the limit of high pressure, with any complex in a steady state. An error of 10 kJ/mol changes one eightfold at 300 °C. The shared entropies' error can be tenfold too, and isn't in the spread."}, "known_errors": ["Against measurements on small molecules, ωB97M-V missed three of our five marks. Its reaction enthalpies are off by 7 kJ/mol on average (8%) in 27 cases with no transition metal, which passed, and by 20 (24%) in 14 with one, which missed. Its 16 rates of abstraction are off threefold on average, which passed. Its 12 other rates are off twentyfold, and their changes between like cases by 106%, which missed. The worst are its only two of transition metals: Ti(NMe2)4 with NH3 is ten million times too slow, for no known reason, and Fe(CO)4 with H2, which changes spin, 20,000 times too fast. Its 20 activation energies are off by 7 kJ/mol (42%), which missed. In that order CCSD(T), which lacks that Ti case, is off by 6%, 16%, elevenfold, eightfold and 21%. Four more cases have no calculated rate. Nearly all the rates are of silanes and germanes, and none is of Mo, W, Ru, Rh or Ir, nor of an exchange between centres, a silylation, an addition to an oxo or a transfer of O.", "In 47 random cases with a rate, most of them small, a separate search from other random starts gave one over ten times higher in 1 (2%), by 300,000 times, and over ten times lower in 2.", "DFT refines only the potential's lowest saddle for a stage, unless that fails. "], "molecules": {"Hf(N(CH3)2)4": {"spin": "singlet", "reacting_bonds": ["Hf–N 2.05 Å, order 1.04"], "charges_e": ["Hf +0.70"], "dipole_D": 0.01, "symmetry_number": 2}, "AlH3": {"spin": "singlet", "reacting_bonds": ["Al–H 1.59 Å, order 0.95"], "charges_e": ["Al +0.49"], "dipole_D": 0.0, "symmetry_number": 6}, "HfH(N(CH3)2)3": {"spin": "singlet", "reacting_bonds": ["Hf–H 1.90 Å, order 0.98"], "charges_e": ["Hf +0.61"], "dipole_D": 2.07, "symmetry_number": 3}, "AlH2(N(CH3)2)": {"spin": "singlet", "reacting_bonds": ["Al–N 1.77 Å, order 1.20"], "charges_e": ["Al +0.49"], "dipole_D": 1.06, "symmetry_number": 2}}, "reaction_enthalpy_at_298_K_kJ_mol": {"ωB97M-V": -6.5, "PW6B95-D3(BJ)": -6.4, "PBE0-D3(BJ)": -3.6, "r²SCAN-D4": -7.6, "range": "4.0 kJ/mol, of values near zero", "signs": "agree"}, "of_which_zero_point_kJ_mol": 8.5, "reaction_entropy_at_298_K_J_mol_K": 7.0, "ωB97M-V_reaction_free_energy_at_1_bar_kJ_mol": {"100 °C": -10.3, "200 °C": -12.8, "300 °C": -15.5, "400 °C": -18.4}, "paths": [{"whole_spin": "singlet", "tries": 88, "path": "The lowest found. A lower one may exist.", "stages": [{"no_barrier": "On the potential the free reactants can fall together into an intermediate with both the old and the new bonds with no barrier. ωB97X-D3(BJ) single points at 22 places on that approach, from +7 to -198 kJ/mol over those molecules in their lowest spins, show none over 4 kJ/mol, though one between two of them wouldn't show, and that functional and basis tend to bind more than ωB97M-V does."}, {"no_barrier": "On the potential the free products can fall together into an intermediate with both the old and the new bonds with no barrier. ωB97X-D3(BJ) single points at 26 places on that approach, from +7 to -194 kJ/mol over those molecules in their lowest spins, show none over 4 kJ/mol, though one between two of them wouldn't show, and that functional and basis tend to bind more than ωB97M-V does."}], "lowest_complexes_found": [{"what": "the products' complex", "enthalpy_over_the_free_reactants_at_298_K_kJ_mol": {"ωB97M-V": -179.0, "PW6B95-D3(BJ)": -175.3, "PBE0-D3(BJ)": -172.6, "r²SCAN-D4": -172.6, "range": "6.4 kJ/mol, 4% of their mean size", "signs": "agree"}, "entropy_at_298_K_J_mol_K": -181.6, "parting": ["Hf–N 2.31 Å, order 0.51", "Al–H 4.28 Å, order 0.00"], "forming": ["Hf–H 1.89 Å, order 0.99", "Al–N 1.92 Å, order 0.68"], "other_bonds_between_the_two": ["N–Al 1.92 Å, order 0.65"], "charge_on_the_first_reactants_atoms_e": 0.23}, {"what": "an intermediate with both the old and the new bonds", "enthalpy_over_the_free_reactants_at_298_K_kJ_mol": {"ωB97M-V": -164.2, "PW6B95-D3(BJ)": -170.4, "PBE0-D3(BJ)": -167.1, "r²SCAN-D4": -169.0, "range": "6.2 kJ/mol, 4% of their mean size", "signs": "agree"}, "entropy_at_298_K_J_mol_K": -174.1, "parting": ["Hf–N 2.25 Å, order 0.54", "Al–H 1.67 Å, order 0.62"], "forming": ["Hf–H 2.17 Å, order 0.34", "Al–N 1.93 Å, order 0.64"], "other_bonds_between_the_two": ["Hf–Al 3.00 Å, order 0.23"], "charge_on_the_first_reactants_atoms_e": 0.17}]}], "rates": {"no_saddle": "The methods enter only by the reaction's free energy, so their agreement says nothing of the rate's error.", "°C": [100, 200, 300, 400], "log10_rate_constant_cm3_per_molecule_and_s": {"ωB97M-V": [-9.4, -9.3, -9.3, -9.3], "PW6B95-D3(BJ)": [-9.4, -9.4, -9.3, -9.3], "PBE0-D3(BJ)": [-9.4, -9.4, -9.3, -9.3], "r²SCAN-D4": [-9.4, -9.3, -9.3, -9.3], "range": [0.0, 0.1, 0.0, 0.0]}, "ωB97M-V_log10_chance_per_collision": [0.0, 0.0, 0.0, 0.0], "ωB97M-V_limited_at_300_°C_by": "the reactants' meeting, so this is only a ceiling, and the need to line up can make the real rate far lower"}, "doubts": ["Some of these results are doubtful; see the notes after them."], "notes_on_the_results": {"doubts": ["At 100 °C and 1 bar a complex's free energy in ωB97M-V is 102 kJ/mol under both the free reactants' and the products'. So once collisions have cooled it the pair can be held there, and the products may come far more slowly than this rate, which counts only free reactants."]}, "run_times": ["search over shapes, conformers and spins, with the learned potential OrbMol-v2, 2 runs (29 to 37 atoms): 142 to 169 s each on 16 vCPUs (AMD EPYC).", "ωB97X-D3(BJ) relaxations and vibrations, and single points in four functionals, in PySCF, 2 runs (29 to 37 atoms): 1,679 to 4,979 s each on 16 vCPUs (AMD EPYC, Intel Xeon).", "search over shapes, conformers and spins, with the learned potential OrbMol-v2, 2 runs (4 to 12 atoms): 13 to 33 s each on 4 vCPUs (AMD EPYC, Intel Xeon).", "ωB97X-D3(BJ) relaxations and vibrations, and single points in four functionals, in PySCF, 2 runs (4 to 12 atoms): 15 to 282 s each on 4 vCPUs (AMD EPYC).", "search for a reaction's path, with the learned potential OrbMol-v2 (41 atoms): 2,444 s on 16 vCPUs (AMD EPYC).", "ωB97X-D3(BJ) single points along a path, in PySCF, 2 runs (41 atoms): 969 to 1,043 s each on 32 vCPUs (AMD EPYC, Intel Xeon).", "ωB97X-D3(BJ) relaxation of a complex, its vibrations, and single points in four functionals, in PySCF, 2 runs (41 atoms): 4,834 to 5,136 s each on 32 vCPUs (AMD EPYC)."]}